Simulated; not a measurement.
{"formula": "Fr2NaLaCl6", "space_group": "Fm-3m", "property": "effective masses", "method": {"name": "r²SCAN+rVV10 without spin–orbit coupling or phonons, as the bare bands' conductivity masses, averaged over each edge's carriers at 300 K", "program": "The DFT code and BoltzTraP2 26.3.1", "known_error": "We have no test on bands as narrow as its electrons', whose masses depend strongly on the functional, and whose real carriers often hop as small polarons, while in our tests the holes' masses of nine semiconductors were 13% off HSE06's."}, "notes": ["The distance to the next band is the least at one k-point, among the states within 0.1 eV of the edge.", "A density-of-states mass gives the effective density of states at 300 K, and can lie under the conductivity mass where a band isn't parabolic.", "Spin–orbit coupling on its heavy atoms can change the masses markedly.", "Spin–orbit coupling splits a degenerate valence top, and in our tests on nine cubic crystals made the holes' density-of-states mass 1.8 times lighter.", "Values are capped at 50 mₑ. A heavier mass is only rough, and the interpolation's noise can make it far too light.", "The remaining notes are on the crystal's structure and ground state.", "Nearly all the compounds of Fr from which the hull is built are copies of like elements' compounds, so a missing competing phase is likelier than usual.", "The gap of a halide in r²SCAN+rVV10 is typically 25 to 35% too narrow, by our tests."], "values": {"electron_mass_mₑ": "over 50", "electron_density_of_states_mass_mₑ": 25, "effective_density_of_conduction_states_at_300_K_per_cm3": 3.2e+21, "conduction_bottom_at": "Γ", "distance_to_the_next_conduction_band_eV": 0.08, "hole_mass_mₑ": 2.6, "hole_density_of_states_mass_mₑ": 10, "effective_density_of_valence_states_at_300_K_per_cm3": 8.3e+20, "valence_top_at": "Γ", "distance_to_the_next_valence_band_eV": 0.0}, "structure": {"cell": {"a": 10.942}, "sites": [["Fr", "8c", 0.25, 0.25, 0.25], ["Na", "4a", 0, 0, 0], ["La", "4b", 0.5, 0.5, 0.5], ["Cl", "24e", 0.2477, 0, 0]], "relaxed_in": "r²SCAN+rVV10", "starting_structure": "a guess, made by putting other elements into another crystal's structure, with its cell estimated from like compounds, by learned potentials and a fit to DFT's volumes"}, "ground_state": {"method": "r²SCAN+rVV10", "program": "dft", "energy_above_hull_meV_per_atom": 0, "magnetic_order": "none"}, "notes_on_the_results": {"notes": ["Electrons, whose edge lies at Γ: 280 mₑ in all directions. Their density-of-states mass, with all bands and valleys, is 25.2 mₑ. At the edge's own wavevector, the next band lies 0.12 eV higher. Among the states within 0.1 eV of the edge, that vertical distance falls to about 0.08 eV.", "Three bands meet at the valence top, to within 5 meV."]}, "run_times": {"this_property": ["r²SCAN+rVV10 single point with band energies, 3 runs (10 atoms, 3×3×3 k-mesh): from 11 s (bands at 1 k-point) to 15 s (bands at 19 k-points) on 4 vCPUs (AMD EPYC), summing to 39 s.", "r²SCAN+rVV10 single point with band energies, 4 runs (10 atoms, 3×3×3 k-mesh): from 12 s (bands at 84 k-points) to 38 s (bands at 320 k-points) on 16 vCPUs (Intel Xeon), summing to 1.7 min.", "BoltzTraP2, band interpolation and Boltzmann transport (10 atoms, 18 bands, 218 irreducible k-points): 14 s on 4 vCPUs (AMD EPYC).", "Together these used 31 vCPU-minutes."]}}